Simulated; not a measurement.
{"formula": "LiInTe2", "space_group": "Pna2_1", "property": "Bader charges", "method": {"name": "r²SCAN+rVV10, with Bader's analysis of the density", "program": "our DFT code", "known_error": "In our tests on over 100 crystals, our DFT code's and VASP's mean charges of an element differed by 0.01 e in the median, and by about 0.3 e at most, in perchlorates, where our DFT code's match a calculation with all the electrons."}, "notes": ["A Bader charge is not an oxidation state: in a salt it's usually smaller, and in an alloy it also counts how the atoms share the space.", "Our own script averages the atoms' charges, and gives any maximum of the density on a bond between two like atoms of a non-metal or metalloid to those atoms.", "The values leave out spin–orbit coupling.", "The remaining notes are on the crystal's structure and ground state.", "The gap in r²SCAN+rVV10 is typically 20 to 30% too narrow, by our tests.", "With spin–orbit coupling a gap in r²SCAN+rVV10 is usually too narrow, so it needn't be nearer the real one than the gap without."], "structure": {"cell": {"a": 7.786, "b": 9.092, "c": 7.408}, "sites": [["Li", "4a", 0.0884, 0.1223, 0], ["In", "4a", 0.0783, 0.6256, 0.0014], ["Te", "4a", 0.0799, 0.6311, 0.3798], ["Te", "4a", 0.084, 0.1213, 0.3714]], "relaxed_in": "r²SCAN+rVV10", "starting_structure": "a guess, made by putting other elements into another crystal's structure, and relaxing or resizing it with learned potentials"}, "values": {"mean_charges_e": {"Li": 0.87, "In": 0.86, "Te": -0.87}, "mean_basin_volumes_Å3": {"Li": 4.0, "In": 24.3, "Te": 51.3}}, "ground_state": {"method": "r²SCAN+rVV10", "program": "our DFT code", "energy_above_hull_meV_per_atom": 0, "magnetic_order": "none"}, "run_times": {"this_property": ["Our DFT code, r²SCAN+rVV10 single point with Bader charges (16 atoms, 80 k-points): 74 s on 16 vCPUs (Intel Xeon)."]}}